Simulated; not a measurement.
{"property": "nucleation of a metal on a surface: a small cluster, flat against heaped", "metal": "Pt", "atoms": 3, "substrate": "bare TiN(111), ending in Ti", "series": ["Pt clusters on bare TiN(111), ending in Ti, by the number of atoms", "Clusters of 3 atoms on bare TiN(111), ending in Ti, by the metal", "Clusters of 3 Pt atoms, by the substrate"], "slab": "The slab was cut from the bulk crystal, with 7 atomic layers, of which 4 are Ti. The lowest 3 are held at the bulk's places. A held layer of O covers its back. Its cell has 96 atoms. This slab's lowest state is magnetic in r²SCAN+rVV10, and more weakly so in RPBE, which wasn't checked against a measurement.", "method": "Plane-wave PAW DFT, with a dipole correction, a 3×3 k-mesh and 0.15 eV of Gaussian smearing, from which the energies are extrapolated to none. PBEsol (cutoff 510 eV) chose the structures. r²SCAN+rVV10 (570 eV) and RPBE (510 eV) relaxed those again wherever they give a value, with no wider search. All are on r²SCAN+rVV10's lattice. In the DFT code each final energy had a search for lower electronic states with collinear spins, which doesn't try every magnetic order. There is no spin–orbit, zero-point or thermal term, and no vibrations were calculated. The free atom is in each method's lowest state, which needn't be the real atom's.", "search": "The learned potentials PET-MAD-S v1.6.0 and PET-OMat-S v1.0.0 (with D3) and a third one relaxed 370 random, grown and altered starts, and any that split or came within 4.3 Å of its periodic image was dropped. PBEsol at 450 eV on a 2×2 k-mesh shifted off Γ began to relax 9 of their low structures, and went on with 4, of which 1 had the full settings. A potential also chose some of the relaxations' steps, but every structure here ends on DFT's own forces (at most 0.06 eV/Å, or 0.08 in the other relaxed methods).", "definitions": "A cluster is heaped if an atom sits on top of others, or stands over 1.2 Å above one and clearly further from the slab, so an upright one counts. Any other is called flat, and can be tilted, puckered or even three-dimensional. Either may be a saddle. One under which a bond of the slab has parted counts apart, as reacted. Reactions, alloying and defects weren't searched for. But for their difference, the energies are of the lower of flat and heaped, and a positive binding is a gain.", "known_errors": "This method missed our own marks against measurements. In r²SCAN+rVV10, dimers' binding on metals had a median error of 47% (0.09 eV; always guessing the measured median gives 34%), too strong in 6 of 14, with the right sign in 10 of 11 changes over 0.1 eV. Lone atoms' binding, nearly all on metals, had a median error of 26% (0.53 eV; always guessing the measured median gives 15%), too strong in 21 of 26, with the right sign in 48 of 62 changes over 0.1 eV. Whether the flat cluster of six is the lower gave the observed wetting in 50 of 59 pairs, and wrongly said 'wets' in 9 and 'does not wet' in 0, while guessing that metals alone are wetted gets 50. No nitride, silica or passivated face was among these. A search of twice the effort from another seed, on 25 random pairs of this sort, ended over 0.1 eV lower for 8 of 129 structures and as much higher for 1 (by at most 1.2 eV, or 11% of that one's binding against free atoms). It found 6 forms that the first hadn't, and missed 3. With a denser mesh (and a metal one layer thicker) or a wider sheet, the binding per atom of 12 clusters of four against free atoms moved by at most 0.09 eV (2%). Heaped less flat moved by at most 0.11 eV (10% of its mean size), but for one case whose new search missed the lowest heap, by 2.0 eV.", "doubts": ["Some of these results are doubtful; see the notes after them."], "energies_eV": {"binding per atom, against lone adatoms": {"PBEsol": 0.1, "r²SCAN+rVV10": 0.1, "RPBE": 0.05}, "binding of the last atom, against a lone adatom": {"PBEsol": 0.22, "r²SCAN+rVV10": 0.2, "RPBE": 0.12}, "energy per atom over the bulk metal": {"PBEsol": -1.08, "r²SCAN+rVV10": -1.11, "RPBE": -1.39}, "binding per atom, against free atoms": {"PBEsol": 7.49, "r²SCAN+rVV10": 7.22, "RPBE": 6.22}}, "agreement_on_the_sign": {"binding per atom, against lone adatoms": "all 3 methods agree"}, "forms_not_found": {"heaped": "The potentials' search gave no heaped structure, so DFT tried none."}, "structures_in_PBEsol": {"surface_cell_ang": [[10.35, 0.0], [-5.17, 8.96]], "flat": {"shape": "a line", "raised_atoms": 0, "distances_between_neighbours_ang": [2.82, 2.82], "each_atom's_nearest_in_the_slab_ang": ["Ti 2.44, Ti 2.49, Ti 2.61", "Ti 2.49, Ti 2.58, Ti 2.58", "Ti 2.44, Ti 2.49, Ti 2.62"], "heights_over_the_clean_slab's_highest_atom_but_H_ang": [1.87, 1.92, 1.87], "largest_move_of_a_slab_atom_but_H_ang": 0.07, "bader_charge_e": -2.98, "atoms'_Hirshfeld_moments_muB": [0.0, 0.0, 0.0], "moment_of_the_cell_muB": 0.0, "work_function_eV": 4.38, "binding_within_the_cluster_lifted_off_and_frozen_eV": 5.19, "binding_of_that_frozen_cluster_to_the_slab_eV": 17.28, "distance_to_its_periodic_image_ang": 6.1, "atoms_from_its_middle_ang": ["Pt -2.43 -1.43 -0.02", "Pt -0.02 0.04 0.03", "Pt 2.46 1.39 -0.02"], "nearest_slab_atoms_ang": ["Ti -1.78 -2.89 -1.87", "Ti 3.40 0.10 -1.87", "Ti 0.81 1.55 -1.88", "Ti 0.80 -1.38 -1.84", "Ti -1.74 0.08 -1.88", "Ti -4.31 -1.41 -1.84", "Ti 3.38 3.03 -1.84", "N 1.68 0.07 -3.00", "N -0.90 -1.42 -3.00"]}}, "lone_adatom": {"binding_against_the_free_atom_eV": {"PBEsol": 7.39, "r²SCAN+rVV10": 7.12, "RPBE": 6.17}, "in_PBEsol": {"each_atom's_nearest_in_the_slab_ang": ["Ti 2.49, Ti 2.49, Ti 2.49"], "heights_over_the_clean_slab's_highest_atom_but_H_ang": [1.86], "largest_move_of_a_slab_atom_but_H_ang": 0.05, "bader_charge_e": -1.11, "atoms'_Hirshfeld_moments_muB": [0.0], "moment_of_the_cell_muB": 3.6, "work_function_eV": 4.47}}, "free_atom's_unpaired_electrons": {"PBEsol": 2.0, "r²SCAN+rVV10": 2.0, "RPBE": 2.0}, "bulk_metal_cohesive_energy_eV": {"PBEsol": 6.41, "r²SCAN+rVV10": 6.11, "RPBE": 4.83}, "clean_slab_in_PBEsol": {"work_function_eV": 4.6}, "other_runs": "Those of the lone adatom, the clean slab and the other references are in this pair's record of two atoms, and each smaller cluster's in its own.", "notes_on_the_results": {"doubts": ["Under the lone adatom, the slab's own moment changed by -4 μB in PBEsol.", "Under the flat cluster of 2, the slab's own moment changed by -6 μB in PBEsol.", "Under the flat cluster, the slab's own moment changed by -7 μB in PBEsol.", "The program questioned the state or energy of the flat cluster in r²SCAN+rVV10 (unconfirmed_state) and the free atom in PBEsol (fractionally_occupied_shell).", "The clean slab is magnetic in PBEsol, r²SCAN+rVV10 and RPBE, which may be an artefact, and the energies there include whatever of that magnetism the metal quenches."]}, "run_times": ["relaxations with a learned potential, and not DFT, 3 runs (99 atoms): 1 to 13 s each on one shared H100.", "search for a cluster's structures on the learned potential PET-MAD-S v1.6.0 (99 atoms): 243 s on 8 vCPUs (Intel Xeon).", "search for a cluster's structures on the learned potential PET-OMat-S v1.0.0 (99 atoms): 236 s on 8 vCPUs (Intel Xeon).", "PBEsol points of a first look at a cluster, in the DFT code, 5 runs (99 atoms): 145 to 305 s each on 16 vCPUs (AMD EPYC, Intel Xeon).", "PBEsol points of a first look at a cluster (first steps chosen on PET-MAD-S v1.6.0, corrected to them), in the DFT code, 2 runs (99 atoms): 156 to 225 s each on 16 vCPUs (Intel Xeon).", "PBEsol points of a first look at a cluster (first steps chosen on PET-OMat-S v1.0.0, corrected to them), in the DFT code, 2 runs (99 atoms): 153 to 165 s each on 16 vCPUs (AMD EPYC, Intel Xeon).", "PBEsol points that relax a cluster, in the DFT code, 2 runs (99 atoms): 53 to 74 s each on 16 vCPUs (AMD EPYC, Intel Xeon).", "PBEsol points that relax a cluster, with the search for lower states (first steps chosen on PET-OMat-S v1.0.0, corrected to them), in the DFT code (99 atoms): 291 s on 32 vCPUs (AMD EPYC).", "r²SCAN+rVV10 points that relax a cluster, with the search for lower states (first steps chosen on PET-OMat-S v1.0.0, corrected to them), in the DFT code (99 atoms): 1,158 s on 32 vCPUs (AMD EPYC).", "RPBE points that relax a cluster, with the search for lower states (first steps chosen on PET-OMat-S v1.0.0, corrected to them), in the DFT code (99 atoms): 331 s on 32 vCPUs (AMD EPYC).", "PBEsol single points of a cluster lifted off its slab, with the search for lower states, in the DFT code (3 atoms): 41 s on 8 vCPUs (Intel Xeon)."]}